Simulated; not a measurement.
{"formula": "Mg2AgN", "space_group": "Cmcm", "property": "plasma frequency and Fermi velocity", "method": {"name": "r²SCAN", "program": "The DFT code and BoltzTraP2 26.3.1", "known_error": "In our tests on 28 metals, its plasma frequencies missed the measured ones by 13% in the median and were mostly too high, most of all in the magnets Fe and FeSn, at 1.7 and 2.6 times the measured."}, "notes": ["BoltzTraP2 interpolated the bands from 2070 irreducible k-points. The sums over the Fermi surface are at 300 K, without spin–orbit coupling. The plasma frequency is Drude's, unscreened. All electrons are taken to have one mean free path λ, which isn't calculated. Correlations that make electrons heavier are left out."], "structure": {"cell": {"a": 3.141, "b": 17.721, "c": 4.273}, "sites": [["Mg", "4c", 0, 0.1201, 0.25], ["Mg", "4c", 0, 0.2784, 0.25], ["Ag", "4c", 0, 0.4536, 0.25], ["N", "4c", 0, 0.6979, 0.25]], "relaxed_in": "r²SCAN", "starting_structure": "a guess, made by putting other elements into a known structure and scaling its cell"}, "values": {"plasma_frequency_eV": 4.42, "rms_fermi_velocity_1e5_m_per_s": 7.53, "resistivity_times_mean_free_path_1e-16_ohm_m2": 20.9, "lowest_plasma_frequency_eV": 1.34, "highest_plasma_frequency_eV": 6.16, "resistivity_times_mean_free_path_along_best_axis_1e-16_ohm_m2": 11.5, "resistivity_times_mean_free_path_along_worst_axis_1e-16_ohm_m2": 140}, "ground_state": {"method": "r²SCAN", "program": "dft", "energy_above_hull_meV_per_atom": 152, "magnetic_order": "none"}, "notes_on_the_results": {"notes": ["The plasma frequency is 6.16 eV along a, 4.34 along c and 1.34 along b, with a root mean square of 4.42. On their own k-mesh, these sums have 0.20 states per eV and atom at the Fermi level.", "The resistivity times λ is 11.5 × 10⁻¹⁶ Ω m² along a, 20.5 along c and 140 along b, with a harmonic mean of 20.9."]}, "run_times": {"this_property": ["r²SCAN single point with band energies (8 atoms, 450 k-points, bands at 125 k-points): 21 s on 4 vCPUs (AMD EPYC).", "r²SCAN single point with band energies, 7 runs (8 atoms, 450 k-points): from 9 s (bands at 320 k-points) to 14 s (bands at 1,035 k-points) on 16 vCPUs (AMD EPYC), summing to 80 s.", "BoltzTraP2, band interpolation and Boltzmann transport, 4 runs (8 atoms, 4 bands): from 6 s (125 irreducible k-points) to 31 s (2,070 irreducible k-points) on 4 vCPUs (AMD EPYC), summing to 55 s.", "Together these used 26 vCPU-minutes."]}}